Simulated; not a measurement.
{"material": "P6₃/m PrBr₃(10-10) on R-3m RbSmS₂(10-14)", "family": "junctions of semiconductors and insulators", "design": {"substrate": "RbSmS2", "film": "PrBr3", "fit": 1}, "method": "One abrupt interface between two stoichiometric slabs in vacuum, at 0 K, with the film strained to the substrate. Indices are on the axes of each space group's standard setting. Each crystal was relaxed beforehand in r²SCAN+rVV10 in VASP. The learned potential PET-MAD ranked its faces and endings, and with D3 chose the arrangement, and but for magnetic metals and some other magnets set the film's thinning and inner displacements and each slab's far face, which DFT holds as they are. r²SCAN+rVV10 in our DFT code (PAW, 480 eV, dipole correction) relaxed up to 6 Å on each side of the interface, and the same atoms of each slab alone, for up to three pairs of endings. The values are those of the pair with the highest work of separation less the cost of its two cuts, which is the potential's less what the bare slabs gain in DFT. Band edges are those of the unstrained bulk crystals in HSE06, plus any spin–orbit shift from r²SCAN in VASP, lined up by the atoms' potentials in each slab's middle, and followed to the interface along any field there.", "check_against_measurements": {"summary": "The valence offsets were compared with published measurements on 103 pairs, whatever face was measured, and the conduction offsets on 40, many of them derived from measured gaps. They were 0.91 and 0.93 eV off (root mean square). Half of the valence offsets were within 0.38 eV, but 19 missed by over 1 eV, and the worst by 3.9 eV. Sorted afterwards, those with a face that is said to be made neutral by a partly filled plane, or with a warning of a field, did no better than predicting no change, and those with a gap of over 6 eV were about 1.2 eV off. The work and the dipole are unchecked. About a fifth of the library was added after this comparison: most of its magnets, ordered alloys and semimetals, every crystal of over 24 atoms, and those with Pr, Nd or a noble gas.", "properties": {"valence offset": {"bar": "missed, with a mean error in a change of 0.92 eV, against a bar of 0.35 and 1.76 for predicting no change", "least_change_taken_as_resolved": "0.95 eV"}, "conduction offset": {"bar": "missed, with a mean error in a change of 0.70 eV, against a bar of 0.35 and 1.42 for predicting no change", "least_change_taken_as_resolved": "0.95 eV"}}}, "known_limit": "Where our DFT code holds a lanthanide's 4f shell in the core, it uses pslibrary's PAW files with an added f projector. That projector was set by agreement with VASP, so a repeat in VASP isn't wholly independent.", "warnings": ["The 4f electrons of Pr and Sm are held in the core, as for a trivalent atom, by pslibrary's PAW files with an added f projector that was set by agreement with VASP.", "In real PrBr₃, 4f levels can lie inside this gap, which may then be narrower by over 1 eV, with a higher valence edge, and neither code has them.", "Nothing tests how far the two crystals would react in time, or whether this interface could be grown. Other faces, endings or oxygen contents can give very different values."], "substrate": {"formula": "RbSmS2", "space_group": "R-3m", "lattice_lengths_A": [4.138, 4.138, 22.897], "face": "(10-14)", "cells_in_the_ending": 1, "outer_planes_before_relaxing": "RbSmS, S at 0.4 Å", "on_the_relaxed_bare_face": "each element's outermost atom lies at a depth of 0.0 Å for Rb, 0.0 Å for S and 0.4 Å for Sm", "hse06_gap_eV": 3.09, "r2scan_rvv10_gap_without_spin_orbit_coupling_eV": 2.55, "spin_orbit_coupling_included": true, "bare_ionisation_energy_eV": 5.21, "bare_electron_affinity_eV": 2.12}, "film": {"formula": "PrBr3", "space_group": "P6_3/m", "lattice_lengths_A": [7.934, 7.934, 4.442], "face": "(10-10)", "cells_in_the_ending": 1, "outer_planes_before_relaxing": "Br, PrBr at 1.6 Å, Br at 2.0 Å", "on_the_relaxed_bare_face": "each element's outermost atom lies at a depth of 0.0 Å for Br and 1.8 Å for Pr", "note": "The lattice lengths are the unstrained crystal's, and the bare levels the strained film's.", "hse06_gap_eV": 4.31, "r2scan_rvv10_gap_without_spin_orbit_coupling_eV": 3.87, "spin_orbit_coupling_included": true, "bare_ionisation_energy_eV": 7.7, "bare_electron_affinity_eV": 3.39}, "fit": "2 cells of PrBr₃(10-10) on 2 of RbSmS₂(10-14), with [1-210] along [1-210], in 74.5 Å² and 96 atoms; the film is strained by +4.3% and +1.4% in the plane and −2.5% along its normal", "values": {"valence_offset_eV": -1.22, "conduction_offset_eV": -0.0, "work_of_separation_J_per_m2": 0.33, "shortest_distance_across_A": 2.86, "interface_dipole_eV": 1.27, "alignment": "between types I and II, as the two conduction edges are nearly level"}, "standard_errors": {}, "definitions": {"valence_offset_eV": "The film's valence edge less the substrate's.", "conduction_offset_eV": "The film's conduction edge less the substrate's.", "work_of_separation_J_per_m2": "The energy to part the interface into two relaxed slabs, with the film still strained.", "shortest_distance_across_A": "The shortest distance between an atom of the substrate and one of the film.", "interface_dipole_eV": "How far joining raises the film's levels against the substrate's, from where a common vacuum level puts them."}, "search": ["the learned potential PET-MAD, with D3's dispersion, relaxed 32 placings, and has a work of separation of 0.41 J/m² for this one", "RbSmS₂ ends, before relaxing and in one cell of its face, in RbSmS, S at 0.4 Å", "PrBr₃ ends, before relaxing and in one cell of its face, in Br, PrBr at 1.6 Å, Br at 2.0 Å", "the potential has no spin, and was given Y in place of Sm and La in place of Pr"], "other_endings": [], "bonding": "shortest distance across 2.86 Å (Pr–S, the film's atom first); contacts within 1.17 times their covalent radii and 0.7 Å of both atoms' shortest: Pr–S 1.3 per nm² at 2.86 Å, Br–Sm 2.7 per nm² at 2.94–3.51 Å, Br–Rb 2.7 per nm² at 3.05–3.43 Å", "structure": {"cell_A": [[8.277, 0.0, 0.0], [0.0, 9.005, 0.0], [0.0, 0.0, 50.4]], "symbols": "S Rb Sm S S Rb Sm S S Rb Sm S S Rb Sm S S Rb Sm S S Rb Sm S S Rb Sm S S Rb Sm S S Rb Sm S S Rb Sm S S Rb Sm S S Rb Sm S Br Br Pr Br Br Pr Br Br Br Br Pr Br Br Pr Br Br Br Br Pr Br Br Pr Br Br Br Br Pr Br Br Pr Br Br Br Br Pr Br Br Pr Br Br Br Br Pr Br Br Pr Br Br", "substrate_atoms": 48, "positions_from_the_learned_potential_A": [[0.0, 2.27, 6.86], [2.07, 8.54, 6.84], [2.07, 3.98, 7.28], [4.14, 5.89, 7.27], [2.07, 4.09, 9.9], [0.0, 1.41, 10.01], [8.28, 5.98, 10.02], [2.07, 7.82, 10.24], [0.0, 5.89, 12.79], [2.07, 3.3, 13.0], [2.07, 7.8, 13.0], [4.14, 0.71, 13.22], [2.07, 7.79, 15.83], [0.0, 5.2, 16.04], [0.0, 0.7, 16.04], [2.07, 2.61, 16.25], [8.27, 0.69, 18.73], [2.11, 7.08, 19.2], [2.09, 2.55, 19.03], [4.12, 4.42, 19.25], [2.09, 2.5, 21.7], [8.04, 8.83, 21.74], [8.25, 4.36, 21.91], [2.11, 6.11, 22.63], [4.14, 2.27, 6.86], [6.21, 8.54, 6.84], [6.21, 3.98, 7.28], [0.0, 5.89, 7.27], [6.21, 4.09, 9.9], [4.14, 1.41, 10.01], [4.14, 5.98, 10.02], [6.21, 7.82, 10.24], [4.14, 5.89, 12.79], [6.21, 3.3, 13.0], [6.21, 7.8, 13.0], [8.28, 0.71, 13.22], [6.21, 7.79, 15.83], [4.14, 5.2, 16.04], [4.14, 0.7, 16.04], [6.21, 2.61, 16.25], [4.16, 0.67, 18.78], [6.17, 7.02, 19.05], [6.19, 2.55, 19.02], [0.02, 4.43, 19.2], [6.2, 2.5, 21.73], [4.1, 8.93, 22.43], [4.18, 4.34, 22.0], [6.2, 6.11, 22.18], [7.08, 6.27, 43.56], [3.95, 6.27, 42.12], [6.17, 8.52, 41.77], [1.06, 8.52, 41.54], [7.03, 6.27, 39.84], [2.0, 6.27, 39.64], [4.13, 8.51, 39.37], [0.77, 8.52, 37.93], [3.28, 6.26, 36.74], [8.14, 6.27, 35.34], [2.01, 8.51, 35.06], [5.27, 8.51, 34.79], [2.91, 6.26, 33.18], [6.18, 6.26, 32.91], [0.05, 8.51, 32.63], [4.91, 8.52, 31.23], [7.41, 6.26, 30.04], [4.06, 6.12, 28.31], [6.11, 8.45, 28.37], [1.14, 8.36, 28.06], [7.01, 6.32, 26.35], [1.87, 6.22, 25.62], [4.1, 8.59, 25.79], [0.88, 8.83, 24.56], [7.08, 1.77, 43.56], [3.95, 1.76, 42.12], [6.17, 4.02, 41.77], [1.06, 4.01, 41.54], [7.03, 1.77, 39.84], [2.0, 1.76, 39.64], [4.13, 4.01, 39.37], [0.77, 4.02, 37.93], [3.28, 1.75, 36.74], [8.14, 1.77, 35.34], [2.01, 4.01, 35.06], [5.27, 4.01, 34.79], [2.91, 1.76, 33.18], [6.18, 1.76, 32.91], [0.05, 4.0, 32.63], [4.91, 4.02, 31.23], [7.41, 1.75, 30.04], [4.02, 1.87, 28.6], [6.24, 4.04, 28.4], [1.14, 4.19, 28.03], [6.95, 1.69, 26.57], [1.9, 1.77, 26.46], [3.95, 3.86, 25.19], [0.35, 3.75, 24.67]], "relaxed_positions_A": [[0.0, 2.27, 6.86], [2.07, 8.54, 6.84], [2.07, 3.98, 7.28], [4.14, 5.89, 7.27], [2.07, 4.09, 9.9], [0.0, 1.41, 10.01], [8.28, 5.98, 10.02], [2.07, 7.82, 10.24], [0.0, 5.89, 12.79], [2.07, 3.3, 13.0], [2.07, 7.8, 13.0], [4.14, 0.71, 13.22], [2.07, 7.79, 15.83], [0.0, 5.2, 16.04], [0.0, 0.7, 16.04], [2.07, 2.61, 16.25], [8.28, 0.68, 18.82], [2.11, 7.13, 19.17], [2.09, 2.57, 19.09], [4.14, 4.51, 19.33], [2.1, 2.54, 21.83], [8.11, 8.92, 21.85], [8.25, 4.45, 22.01], [2.12, 6.21, 22.91], [4.14, 2.27, 6.86], [6.21, 8.54, 6.84], [6.21, 3.98, 7.28], [0.0, 5.89, 7.27], [6.21, 4.09, 9.9], [4.14, 1.41, 10.01], [4.14, 5.98, 10.02], [6.21, 7.82, 10.24], [4.14, 5.89, 12.79], [6.21, 3.3, 13.0], [6.21, 7.8, 13.0], [8.28, 0.71, 13.22], [6.21, 7.79, 15.83], [4.14, 5.2, 16.04], [4.14, 0.7, 16.04], [6.21, 2.61, 16.25], [4.16, 0.67, 18.88], [6.19, 7.08, 19.07], [6.2, 2.57, 19.06], [0.03, 4.51, 19.27], [6.22, 2.55, 21.89], [4.13, 8.99, 22.54], [4.2, 4.42, 22.09], [6.21, 6.26, 22.28], [6.98, 6.3, 43.66], [3.85, 6.3, 42.21], [6.06, 8.55, 41.86], [0.96, 8.55, 41.63], [6.93, 6.3, 39.94], [1.9, 6.3, 39.74], [4.03, 8.54, 39.47], [0.67, 8.55, 38.02], [3.17, 6.28, 36.83], [8.03, 6.3, 35.44], [1.9, 8.54, 35.15], [5.17, 8.54, 34.88], [2.81, 6.29, 33.27], [6.08, 6.29, 33.0], [-0.05, 8.54, 32.72], [4.81, 8.55, 31.32], [7.31, 6.28, 30.14], [3.99, 6.19, 28.49], [6.05, 8.49, 28.45], [1.05, 8.42, 28.24], [6.96, 6.34, 26.46], [1.83, 6.26, 25.75], [4.04, 8.62, 25.94], [0.81, 8.89, 24.75], [6.98, 1.8, 43.66], [3.85, 1.79, 42.21], [6.06, 4.05, 41.86], [0.96, 4.04, 41.63], [6.93, 1.8, 39.94], [1.9, 1.79, 39.74], [4.03, 4.04, 39.47], [0.67, 4.05, 38.02], [3.17, 1.78, 36.83], [8.03, 1.8, 35.44], [1.9, 4.04, 35.15], [5.17, 4.04, 34.88], [2.81, 1.79, 33.27], [6.08, 1.79, 33.0], [-0.05, 4.03, 32.72], [4.81, 4.05, 31.32], [7.31, 1.78, 30.14], [3.95, 1.87, 28.76], [6.13, 4.07, 28.44], [1.04, 4.18, 28.22], [6.87, 1.73, 26.68], [1.84, 1.8, 26.63], [3.94, 3.9, 25.55], [0.41, 3.76, 24.83]], "largest_force_eV_per_A": 0.063}, "run_times": ["structure search with the learned potential PET-MAD and D3 (96 atoms): 166 s on 16 vCPUs (AMD EPYC).", "r²SCAN+rVV10 potentials and edges of a bulk crystal in our DFT code, 2 runs (4 to 8 atoms): 11 s each on 16 vCPUs (AMD EPYC, Intel Xeon).", "HSE06 band edges of a bulk crystal in our DFT code, 2 runs (4 to 8 atoms): 16 to 29 s each on 16 vCPUs (AMD EPYC).", "r²SCAN+rVV10 relaxation of a slab in our DFT code, 3 runs (48 to 96 atoms): 48 to 412 s each on 16 vCPUs (AMD EPYC, Intel Xeon).", "r²SCAN+rVV10 single point of a slab in our DFT code, 3 runs (48 to 96 atoms): 43 to 172 s each on 16 vCPUs (AMD EPYC, Intel Xeon)."]}